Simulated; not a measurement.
{"property": "local vibrational modes of a defect", "host": "fluorite CaF₂", "formula": "CaF2", "defect": "O on a site of F paired with a vacancy of F", "symbol": "O_F–v_F", "charge": "-1", "space_group_of_the_host": "Fm-3m", "series": ["Local modes of O on a site of F paired with another defect, in fluorite CaF₂", "Local modes of O_F–v_F in fluorite CaF₂, by charge", "Local modes of O_F–v_F(-1) across hosts"], "method": "Every value is calculated by DFT, and not measured, in the plane-wave PAW program VASP 6.6.1, and is in the meta-GGA r²SCAN unless it's under another method's name. The cell has 72 sites, on the lattice of r²SCAN in our DFT code, with one mean-value k-point, a cutoff of 500 eV and the PAW files Ca_sv_GW, F_GW_new and O_GW_new. Its charge has a uniform background, and its forces no correction for that. Each run began with a rough one in PBEsol, from neutral atoms, whose mismatch in charge can set off a BRMIX warning there. The form and spin that it starts from were the lowest at this charge in HSE06, in a search of many sites, shapes and spins in our DFT code, on an earlier build, in which this charge is stable for some Fermi levels. That leaves out states whose carrier spreads into the host's bands. Such a search misses a lower form in about 4% of cases. r²SCAN relaxed that start, and moved the light atom (O#1) by ±0.02 Å along three axes. The other force constants began as the perfect supercell's in r²SCAN, with guessed springs for new bonds. Those that a local mode needs were then calculated, by further moves along it, until at least 95% of it lay along calculated moves. That analysis is by our own code. To compare methods, the screened hybrid HSE06 and the GGAs PBEsol and RPBE were each set to relax the defect in that cell, and to move it there along the highest of those modes, up to three (only the highest of a degenerate set), allowing for a small change in their shape. All keep that one lattice. Each method's own would change its values. There is no dispersion term, spin–orbit coupling, temperature or zero-point expansion of the lattice.", "lab_check": "For modes of heavier atoms, r²SCAN passed a check against 45 measured lines in semiconductors, with none in an oxide. It found no mode for one. Its harmonic values of the rest were 2.0% off on average and 9% at worst, and its changes between defects in one host were 8% off, with the right sign in 269 of the 270 that were over 3%. HSE06 was about 2% off, and PBEsol and RPBE 3 to 4% too low. Over both H and heavier atoms, 45 isotope shifts were 4.6% off. Most of the measured lines were read in abstracts, reviews and tables, and no mode in a gap of the host's bands was among them.", "known_error": "In 95 defects in oxides, nitrides and other crystals with wide gaps, a cell of about twice this size changed local modes by 0.5% on average and 2.6% at most, but for one that relaxed otherwise. A 2×2×2 k-mesh changed those of about 120 defects by 0.2% on average and 3% at most. Harder PAW files at 950 eV changed 115 defects' modes by 0.5% on average and 7% at most. Moving every atom changed three defects' by at most 0.2%. A mode near a band's edge can count as local in one cell and not in another, and one can be missed if it's weakly localised, above all in a gap, or if it lies mostly on a displaced neighbour. Under 1,000 cm⁻¹ HSE06's values, which come from its forces, are now and then rough. ", "definitions": "A local mode here lies outside the perfect crystal's phonon bands (over 1% above their top, or in a gap and 2.5% clear of them), and has at least 30% of its kinetic energy on the light atoms and their neighbours. The defect's other atoms may have modes of their own, which are given apart, and only where they were calculated and lie over 2% above the bands. The point group is that of the atoms within about 3 Å of the defect, to 0.05 Å. Modes that it makes degenerate are given as one, at their mean, since the cell's shape and its k-points can split them, and can lower the point group too. Wavenumbers are harmonic unless they're called anharmonic, and are for each element's commonest isotope. Whether a mode shows in infrared absorption or Raman scattering isn't calculated. A light atom's force constants and own wavenumbers are with every other atom held, along its three principal axes, and aren't lines of a spectrum. Its quartiles are those of the wavenumbers among which its kinetic energy along that axis is shared once all atoms move. Inside the host's bands these are rough, since they rest mostly on the perfect crystal's force constants, and are no sharp lines. A small v is a vacancy.", "structure_in_r²SCAN": {"shape": "One O lies on a 4-fold site of F, with 4 Ca at 2.21 to 2.23 Å and 5 F at 2.83 to 2.86 Å. A 4-fold site of F is empty, 2.68 Å from the O.", "point_group": "C2v", "atoms_Å": {"O#1": "0.000 0.000 0.000", "Ca#2": "-1.307 -1.303 1.224", "Ca#3": "1.302 1.308 1.224", "Ca#4": "1.274 -1.275 -1.313", "Ca#5": "-1.273 1.273 -1.316"}, "largest_force_left_eV/Å": 0.005}, "electrons_in_r²SCAN": {"net_spin_μB": 1, "moments_in_the_atoms'_spheres_μB": {"Ca#2": 0.05, "Ca#3": 0.05}, "least_gap_within_one_spin_at_the_k_point_eV": 2.36, "energies_of_other_net_spins_above_it_unrelaxed_eV": {"3 μB": 6.63}}, "top_of_the_host's_phonon_bands_in_r²SCAN": "440 cm⁻¹, from the force constants of a perfect cell of 120 sites. Those lack the long-range field of the longest longitudinal optical waves, which may lie higher, or in a gap. Without that field a gap among the optical bands can also close, and a mode in it then isn't listed.", "local_modes": [{"r²SCAN_wavenumber_cm⁻¹": 477, "degeneracy": 1, "lies": "9% above the host's phonon bands", "shares_of_its_kinetic_energy": {"O#1": 0.71, "Ca#2": 0.04, "Ca#3": 0.04}, "moves_for_a_longest_of_1": {"O#1": "0.71 0.71 -0.01", "Ca#2": "-0.10 -0.10 0.05", "Ca#3": "-0.10 -0.09 -0.04", "Ca#4": "-0.05 -0.05 0.00", "Ca#5": "-0.05 -0.05 0.00"}, "changes_of_bonds_with_those_moves": {"O#1–Ca#2": 0.98, "O#1–Ca#3": -0.96}, "direction_of_O#1's_move": "1° from a ⟨110⟩ direction", "isotopes_in_r²SCAN": [{"change": "¹⁸O in place of ¹⁶O at O#1", "wavenumber_cm⁻¹": 459, "shift_cm⁻¹": -18.6}], "by_method_cm⁻¹": {"r²SCAN": 477, "HSE06": 481, "PBEsol": 466, "RPBE": 483}, "methods'_range_as_%_of_their_mean": 3.5}, {"r²SCAN_wavenumber_cm⁻¹": 468, "degeneracy": 1, "lies": "7% above the host's phonon bands", "shares_of_its_kinetic_energy": {"O#1": 0.6, "Ca#4": 0.04, "Ca#5": 0.04}, "moves_for_a_longest_of_1": {"O#1": "0.71 -0.71 0.01", "Ca#2": "-0.05 0.06 -0.01", "Ca#3": "-0.06 0.05 0.00", "Ca#4": "-0.11 0.11 0.06", "Ca#5": "-0.11 0.11 -0.06"}, "changes_of_bonds_with_those_moves": {"O#1–Ca#5": 0.97, "O#1–Ca#4": -0.96}, "direction_of_O#1's_move": "1° from a ⟨110⟩ direction", "isotopes_in_r²SCAN": [{"change": "¹⁸O in place of ¹⁶O at O#1", "wavenumber_cm⁻¹": 453, "shift_cm⁻¹": -15.2}], "by_method_cm⁻¹": {"r²SCAN": 468, "HSE06": 470, "PBEsol": 455, "RPBE": 467}, "methods'_range_as_%_of_their_mean": 3.1}, {"r²SCAN_wavenumber_cm⁻¹": 458, "degeneracy": 1, "lies": "4% above the host's phonon bands, but so near them that the longest longitudinal optical waves, which the cell lacks, may reach it", "shares_of_its_kinetic_energy": {"O#1": 0.5, "Ca#3": 0.04, "Ca#2": 0.04}, "moves_for_a_longest_of_1": {"O#1": "-0.01 -0.01 -1.00", "Ca#2": "-0.07 -0.06 0.15", "Ca#3": "0.07 0.07 0.16", "Ca#4": "-0.02 0.02 0.09", "Ca#5": "0.02 -0.02 0.12"}, "changes_of_bonds_with_those_moves": {"O#1–Ca#2": 0.71, "O#1–Ca#3": 0.73, "O#1–Ca#5": -0.68, "O#1–Ca#4": -0.67}, "direction_of_O#1's_move": "1° from a ⟨100⟩ direction", "isotopes_in_r²SCAN": [{"change": "¹⁸O in place of ¹⁶O at O#1", "wavenumber_cm⁻¹": 446, "shift_cm⁻¹": -11.9}], "by_method_cm⁻¹": {"r²SCAN": 458, "HSE06": 461, "PBEsol": 444, "RPBE": 460}, "methods'_range_as_%_of_their_mean": 3.6}], "light_atoms_in_r²SCAN": [{"atom": "O#1", "neighbours_Å": {"Ca#2": 2.215, "Ca#3": 2.215, "Ca#5": 2.23, "Ca#4": 2.23}, "principal_axes": [{"axis": "-0.71 -0.71 0.01", "force_constant_eV/Å²": 10.8, "own_wavenumber_cm⁻¹": 428, "quartiles_cm⁻¹": [390, 480, 480]}, {"axis": "-0.71 0.71 -0.02", "force_constant_eV/Å²": 9.85, "own_wavenumber_cm⁻¹": 409, "quartiles_cm⁻¹": [360, 470, 470]}, {"axis": "0.00 0.02 1.00", "force_constant_eV/Å²": 8.81, "own_wavenumber_cm⁻¹": 387, "quartiles_cm⁻¹": [330, 460, 460]}]}], "bonds_by_method_Å": {"mean from O#1 to Ca#2, Ca#3, Ca#5 and Ca#4": {"r²SCAN": 2.222, "HSE06": 2.217, "PBEsol": 2.215, "RPBE": 2.214}}, "host_crystal": {"primitive_cell_Å": ["2.7193 -2.7193 0.0000", "-2.7193 0.0000 -2.7193", "2.7193 2.7193 0.0000"], "supercell_matrices": {"72 sites": [[-2, -3, 0], [-2, -3, -3], [2, -1, 1]]}}, "run_times": ["r²SCAN relaxation, force constants and local modes, in VASP, in the small cell (71 atoms): 3,516 s on 16 vCPUs (AMD EPYC).", "HSE06 relaxation and displacements, in VASP, in the small cell (71 atoms): 7,462 s on 32 vCPUs (AMD EPYC).", "PBEsol relaxation and displacements, in VASP, in the small cell (71 atoms): 1,066 s on 16 vCPUs (AMD EPYC).", "RPBE relaxation and displacements, in VASP, in the small cell (71 atoms): 1,463 s on 16 vCPUs (AMD EPYC).", "r²SCAN single point at another spin, in VASP, in the small cell (71 atoms): 318 s on 16 vCPUs (AMD EPYC)."]}